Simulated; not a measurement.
{"material": "amorphous Si₄₂Al₃₀Mg₁₅Y₁₃ oxynitride with 21% N", "family": "silicate, aluminate and oxynitride glasses", "design": {"Al": 30, "Mg": 15, "Sr": 0, "La": 0, "Y": 13, "Sc": 0, "Ta": 0, "Ti": 0, "nitrogen": 21}, "nominal_atomic_percent": {"Si": 16.94, "Al": 12.1, "Mg": 6.05, "Y": 5.24, "O": 47.14, "N": 12.53}, "method": "One small cell of this glass, which a learned potential quenched from the melt. r²SCAN in the DFT code relaxed the atoms without spin, in a cell whose volume the potential had set, and HSE06 was run on the result. A gap lies between a cell's highest filled and lowest empty levels at Γ, so tail and defect states count. The formation energy is from the elements' crystals and O₂ and N₂ molecules, with no correction. The quench is many orders of magnitude faster than any real melt's, and the glass has no hydrogen or pores, so a deposited film may be denser or lighter. This composition may crystallise, unmix or lose nitrogen when it is really melted.", "check_against_measurements": "None of these values has been checked against measurements.", "atoms_in_the_cell": {"Al": 10, "Mg": 5, "N": 10, "O": 37, "Si": 13, "Y": 4}, "shows_crystalline_order": false, "formation_energy_ev_per_atom": -2.697, "r2scan_gap_ev": 3.784, "hse06_gap_ev": 4.719, "relaxation": {"converged": true, "steps": 5, "energy_change_ev": -0.075, "largest_force_left_ev_per_angstrom": 0.037}, "structure_from_the_learned_potential": {"cubic_cell_side_angstrom": 9.916, "positions_angstrom": {"Al": [[6.194, 7.936, 0.258], [7.846, 0.204, 2.171], [1.908, 8.499, 6.209], [8.55, 4.994, 8.208], [2.303, 5.501, 4.132], [5.242, 8.661, 2.681], [9.315, 7.98, 7.993], [7.417, 8.231, 4.207], [5.88, 0.349, 5.513], [0.146, 6.804, 5.172]], "Mg": [[2.968, 7.74, 0.34], [3.877, 4.421, 8.846], [7.046, 5.547, 4.247], [4.828, 5.839, 2.353], [9.549, 7.864, 1.396]], "N": [[0.743, 7.2, 6.965], [5.782, 8.095, 8.375], [1.371, 8.042, 4.534], [0.466, 4.714, 8.462], [3.895, 2.069, 2.077], [8.937, 9.738, 7.858], [7.612, 4.493, 9.703], [0.128, 1.86, 8.772], [7.646, 3.615, 7.367], [3.575, 9.356, 3.143]], "O": [[6.365, 9.784, 3.744], [9.164, 5.247, 1.994], [3.178, 5.642, 5.61], [5.256, 4.545, 4.388], [2.551, 2.919, 8.411], [8.339, 6.886, 4.929], [6.619, 4.815, 2.307], [4.425, 3.842, 6.85], [2.268, 4.071, 3.086], [4.622, 1.451, 4.651], [3.656, 9.44, 9.251], [1.574, 8.145, 1.706], [8.881, 9.827, 0.688], [6.061, 7.268, 3.49], [8.581, 8.751, 2.979], [1.499, 3.218, 0.85], [3.13, 6.663, 3.099], [1.55, 0.312, 6.777], [5.345, 3.048, 9.128], [6.254, 9.537, 1.229], [3.846, 4.595, 1.003], [8.077, 3.791, 4.646], [4.879, 0.528, 7.098], [8.063, 1.91, 2.562], [0.623, 5.24, 4.561], [3.536, 8.299, 6.747], [5.813, 6.113, 6.34], [7.561, 6.96, 0.795], [6.979, 1.699, 5.546], [2.739, 6.261, 8.899], [2.154, 1.659, 4.331], [9.546, 2.025, 6.063], [6.687, 8.618, 5.945], [7.319, 1.616, 9.361], [7.987, 6.756, 7.687], [4.772, 7.507, 1.209], [0.259, 7.279, 9.402]], "Si": [[2.331, 8.147, 3.154], [0.132, 0.987, 7.242], [4.642, 5.048, 5.824], [7.739, 5.344, 1.216], [6.556, 7.374, 7.053], [6.938, 3.195, 8.871], [8.071, 2.804, 5.976], [4.422, 9.024, 7.855], [8.772, 0.81, 9.277], [1.2, 6.261, 8.399], [2.936, 3.479, 1.719], [1.109, 3.228, 9.118], [3.421, 1.119, 3.48]], "Y": [[6.248, 2.714, 3.491], [4.882, 1.18, 0.18], [9.874, 3.588, 3.172], [3.175, 2.047, 6.363]]}}, "structure_relaxed_by_dft": {"cubic_cell_side_angstrom": 9.916, "positions_angstrom": {"Al": [[6.19, 7.932, 0.264], [7.846, 0.202, 2.167], [1.901, 8.495, 6.196], [8.542, 4.992, 8.218], [2.311, 5.503, 4.127], [5.236, 8.644, 2.698], [9.326, 7.986, 7.991], [7.423, 8.222, 4.195], [5.895, 0.346, 5.507], [0.149, 6.803, 5.165]], "Mg": [[2.966, 7.741, 0.348], [3.87, 4.416, 8.831], [7.052, 5.558, 4.232], [4.826, 5.824, 2.339], [9.555, 7.898, 1.382]], "N": [[0.739, 7.198, 6.967], [5.764, 8.083, 8.385], [1.366, 8.042, 4.52], [0.449, 4.718, 8.471], [3.892, 2.076, 2.091], [8.93, 9.741, 7.85], [7.62, 4.486, 9.713], [0.107, 1.871, 8.766], [7.643, 3.614, 7.366], [3.578, 9.354, 3.14]], "O": [[6.375, 9.771, 3.751], [9.159, 5.264, 1.998], [3.19, 5.633, 5.598], [5.274, 4.551, 4.403], [2.531, 2.939, 8.403], [8.346, 6.877, 4.908], [6.616, 4.815, 2.3], [4.454, 3.856, 6.871], [2.27, 4.067, 3.08], [4.632, 1.442, 4.653], [3.666, 9.458, 9.252], [1.577, 8.167, 1.699], [8.868, 9.821, 0.678], [6.064, 7.254, 3.492], [8.572, 8.738, 2.958], [1.481, 3.211, 0.853], [3.124, 6.657, 3.079], [1.551, 0.318, 6.786], [5.345, 3.048, 9.167], [6.239, 9.531, 1.246], [3.831, 4.587, 0.983], [8.096, 3.786, 4.643], [4.891, 0.516, 7.095], [8.032, 1.92, 2.514], [0.634, 5.23, 4.563], [3.523, 8.302, 6.755], [5.817, 6.123, 6.349], [7.557, 6.961, 0.805], [6.995, 1.702, 5.536], [2.724, 6.261, 8.906], [2.181, 1.661, 4.353], [9.546, 2.025, 6.066], [6.706, 8.612, 5.94], [7.318, 1.621, 9.367], [7.989, 6.763, 7.692], [4.773, 7.495, 1.202], [0.235, 7.279, 9.406]], "Si": [[2.331, 8.146, 3.146], [0.137, 0.987, 7.247], [4.655, 5.052, 5.828], [7.735, 5.345, 1.223], [6.559, 7.383, 7.06], [6.932, 3.195, 8.876], [8.082, 2.807, 5.976], [4.41, 9.024, 7.861], [8.764, 0.806, 9.273], [1.189, 6.261, 8.412], [2.928, 3.482, 1.713], [1.094, 3.232, 9.115], [3.425, 1.107, 3.489]], "Y": [[6.259, 2.706, 3.504], [4.89, 1.173, 0.205], [9.883, 3.605, 3.15], [3.201, 2.047, 6.377]]}}, "run_times": ["a learned potential's quench at 7 K/ps in LAMMPS, 4 melts to a run, 4 runs (397 to 402 atoms): 3,281 to 5,429 s each on 4 vCPUs (AMD EPYC, Intel Xeon).", "a learned potential's quench of 6 small cells in LAMMPS (82 atoms): 214 s on 4 vCPUs (AMD EPYC).", "r²SCAN relaxation, 6 runs (79 to 82 atoms): 26 to 56 s each on 16 vCPUs (AMD EPYC, Intel Xeon).", "r²SCAN single point, 6 runs (79 to 82 atoms): 7 to 9 s each on 16 vCPUs (Intel Xeon).", "HSE06 single point, 6 runs (79 to 82 atoms): 19 to 29 s each on 16 vCPUs (Intel Xeon)."]}